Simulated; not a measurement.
{"material": "P6₃/mmc Ti₂AlN(0001) on P4₂/nmc ZrO₂(001)", "family": "metals on semiconductors and insulators", "design": {"substrate": "ZrO2 P4_2/nmc", "film": "Ti2AlN", "fit": 1}, "method": "One abrupt interface between two stoichiometric slabs in vacuum, at 0 K, with the film strained to the substrate. Indices are on the axes of each space group's standard setting. Each crystal was relaxed beforehand in r²SCAN+rVV10 in VASP. The learned potential PET-MAD ranked its faces and endings, and with D3 chose the arrangement, and but for magnetic metals and some other magnets set the film's thinning and inner displacements and each slab's far face, which DFT holds as they are. r²SCAN+rVV10 in our DFT code (PAW, 480 eV, dipole correction) relaxed up to 6 Å on each side of the interface, and the same atoms of each slab alone, for up to three pairs of endings. The values are those of the pair with the highest work of separation less the cost of its two cuts, which is the potential's less what the bare slabs gain in DFT. Band edges are those of the unstrained bulk crystals in HSE06, plus any spin–orbit shift from r²SCAN in VASP, lined up by the atoms' potentials in each slab's middle, and followed to the interface along any field there.", "check_against_measurements": {"summary": "The barriers were compared with published measurements on 249 pairs, whatever face was measured and with a pair's two barriers related by its measured gap, and were 0.45 eV off for electrons and 0.53 for holes (root mean square), with the largest misses on wide gaps. Their differences between two substrates under one metal beat predicting none, though for electrons only narrowly without the gaps of over 5 eV, but those between two metals on one substrate didn't: they were 0.44 eV off against 0.38, though 70% of those measured at 0.2 eV or more had the right sign. The works were compared with those of 62 pairs, mostly from liquid drops on ceramics or glass and then raised by 28% (the median by which the solid metals' calculated surface energies exceed their liquids' measured surface tensions), and were 0.76 J/m² too high on average, most of all on nitrides, SiC and diamond, and their differences were worse than predicting none (1.04 against 0.54 J/m²). The dipole is unchecked. Where two metals' barriers were calculated to differ by 0.65 eV or more, the measured difference was typically a third of that, so a ranking of metals is the calculation's, and may not hold in real contacts. The 25 electron barriers that were calculated at 0.6 eV or less, with 1.5 eV or more for holes, were 0.5 eV too low on average. About a fifth of the library was added after this comparison: most of its magnets, ordered alloys and semimetals, every crystal of over 24 atoms, and those with Pr, Nd or a noble gas. Eleven electron barriers with those metals, seven of them Cr's, were then 0.77 eV off, or 0.43 without Cr on BN, which was 2.2 eV too low. Three more were stopped unfinished.", "properties": {"electron barrier": {"bar": "missed, with an error in a change of substrate of 0.63 eV, against a bar of 0.40 and 1.31 for predicting no change", "least_change_taken_as_resolved": "0.65 eV"}, "hole barrier": {"bar": "missed, with an error in a change of substrate of 0.80 eV, against a bar of 0.40 and 1.71 for predicting no change", "least_change_taken_as_resolved": "0.8 eV"}}, "failed": {"a barrier's change between two metals on one substrate": "an error of 0.44 eV, against a bar of 0.40 and 0.38 for predicting no change", "work of separation": "an error in a change of 1.04 J/m², against a bar of 0.45 and 0.54 for predicting no change"}}, "known_limit": "Against measurements of liquid metals on crystals with a gap, this method's works of separation did worse than predicting no change. They are those of ideal, clean faces, and can be many times the measured ones, above all on diamond, SiC and nitrides.", "warnings": ["Nothing tests how far the two crystals would react in time, or whether this interface could be grown. Other faces, endings or oxygen contents can give very different values."], "caution": "Some of these results are doubtful; see the notes after them.", "substrate": {"formula": "ZrO2", "space_group": "P4_2/nmc", "lattice_lengths_A": [3.596, 3.596, 5.201], "face": "(001)", "cells_in_the_ending": 1, "outer_planes_before_relaxing": "O, Zr at 1.0 Å, O at 2.1 Å, O at 2.6 Å", "on_the_relaxed_bare_face": "each element's outermost atom lies at a depth of 0.0 Å for O and 0.9 Å for Zr", "hse06_gap_eV": 5.69, "r2scan_rvv10_gap_without_spin_orbit_coupling_eV": 4.58, "spin_orbit_coupling_included": true, "bare_ionisation_energy_eV": 8.9, "bare_electron_affinity_eV": 3.21}, "film": {"formula": "Ti2AlN", "space_group": "P6_3/mmc", "lattice_lengths_A": [2.975, 2.975, 13.605], "face": "(0001)", "cells_in_the_ending": 1, "outer_planes_before_relaxing": "Ti, N at 1.2 Å, Ti at 2.3 Å", "on_the_relaxed_bare_face": "each element's outermost atom lies at a depth of 0.0 Å for Ti, 1.1 Å for N and 4.5 Å for Al", "note": "The lattice lengths are the unstrained crystal's, and the bare levels the strained film's.", "bare_work_function_eV": 4.89}, "fit": "5 cells of Ti₂AlN(0001) on 3 of ZrO₂(001), with [1-100] along [110], in 38.8 Å² and 103 atoms; the film is strained by +2.6% and −1.3% in the plane and −0.3% along its normal", "values": {"electron_barrier_eV": 0.66, "hole_barrier_eV": 5.03, "work_of_separation_J_per_m2": 3.34, "shortest_distance_across_A": 2.05, "interface_dipole_eV": 1.02}, "standard_errors": {}, "definitions": {"electron_barrier_eV": "The substrate's conduction edge less the Fermi level.", "hole_barrier_eV": "The Fermi level less the substrate's valence edge.", "work_of_separation_J_per_m2": "The energy to part the interface into two relaxed slabs, with the film still strained.", "shortest_distance_across_A": "The shortest distance between an atom of the substrate and one of the film.", "interface_dipole_eV": "How far joining raises the film's levels against the substrate's, from where a common vacuum level puts them."}, "search": ["the learned potential PET-MAD, with D3's dispersion, relaxed 32 placings of 2 pairs of endings, and has a work of separation of 4.04 J/m² for this one", "ZrO₂ ends, before relaxing and in one cell of its face, in O, Zr at 1.0 Å, O at 2.1 Å, O at 2.6 Å", "Ti₂AlN ends, before relaxing and in one cell of its face, in Ti, N at 1.2 Å, Ti at 2.3 Å"], "other_endings": [], "bonding": "shortest distance across 2.05 Å (Ti–O, the film's atom first); contacts within 1.17 times their covalent radii and 0.7 Å of both atoms' shortest: Ti–O 23.2 per nm² at 2.05–2.23 Å", "structure": {"cell_A": [[3.596, 3.596, 0.0], [-7.192, 3.596, 0.0], [0.0, 0.0, 44.8]], "symbols": "O Zr O O Zr O O Zr O O Zr O O Zr O O Zr O O Zr O O Zr O O Zr O O Zr O O Zr O O Zr O O Zr O O Zr O O Zr O O Zr O O Zr O O Zr O O Zr O O Zr O O Zr O Al Ti N Ti Al Ti N Ti Al Ti N Ti Al Ti N Ti Al Ti N Ti Al Ti N Ti Al Ti N Ti Al Ti N Ti Al Ti N Ti Al Ti N Ti", "substrate_atoms": 63, "positions_from_the_learned_potential_A": [[-1.82, 3.6, 7.21], [-1.81, 5.4, 8.16], [-3.61, 5.4, 9.1], [-1.81, 3.6, 9.83], [-3.61, 3.6, 10.8], [-3.6, 5.4, 11.8], [-1.8, 3.6, 12.41], [-1.8, 5.39, 13.42], [-3.6, 5.39, 14.46], [-1.8, 3.6, 14.98], [-3.6, 3.6, 16.02], [-3.6, 5.39, 17.06], [-1.8, 3.6, 17.58], [-1.8, 5.39, 18.62], [-3.6, 5.38, 19.73], [-1.79, 3.6, 20.14], [-3.59, 3.6, 21.18], [-3.59, 5.42, 22.31], [-1.85, 3.58, 22.65], [-1.78, 5.34, 23.68], [-3.6, 5.29, 25.04], [-5.41, 3.6, 7.21], [1.78, 1.8, 8.16], [-0.02, 1.81, 9.1], [-5.41, 3.6, 9.83], [3.58, 3.6, 10.8], [-0.01, 1.8, 11.8], [-5.4, 3.6, 12.41], [-5.39, 5.39, 13.42], [0.0, 1.8, 14.46], [-5.39, 3.6, 14.98], [0.0, 0.0, 16.02], [0.0, 1.8, 17.06], [-5.39, 3.6, 17.58], [-5.39, 5.39, 18.62], [0.0, 1.81, 19.76], [-5.4, 3.59, 20.17], [-0.02, 0.03, 21.19], [0.01, 1.81, 22.43], [-5.34, 3.6, 22.74], [-5.32, 5.45, 23.61], [0.78, 0.94, 25.19], [1.78, 3.6, 7.21], [-1.81, 1.8, 8.16], [-3.61, 1.81, 9.1], [1.78, 3.6, 9.83], [-0.02, 3.6, 10.8], [-0.01, 5.4, 11.8], [1.8, 3.6, 12.41], [-1.8, 1.8, 13.42], [0.0, 5.39, 14.46], [1.8, 3.6, 14.98], [0.0, 3.6, 16.02], [0.0, 5.39, 17.06], [1.8, 3.6, 17.58], [-1.8, 1.8, 18.62], [-3.59, 1.81, 19.74], [1.8, 3.61, 20.11], [0.01, 3.57, 21.17], [-0.02, 5.36, 22.36], [1.81, 3.6, 22.56], [-1.9, 1.8, 23.67], [1.59, 3.67, 25.14], [1.49, 3.76, 37.59], [-0.18, 4.25, 35.36], [0.3, 2.57, 34.2], [1.5, 3.77, 33.05], [-0.17, 4.26, 30.85], [1.48, 3.78, 28.64], [0.29, 2.59, 27.5], [-0.17, 4.26, 26.22], [-4.27, 2.32, 37.59], [-2.34, 6.4, 35.36], [-1.86, 4.73, 34.2], [-4.25, 2.33, 33.05], [-2.33, 6.42, 30.85], [-4.24, 2.32, 28.6], [-1.86, 4.72, 27.46], [-2.37, 6.43, 26.38], [-1.39, 3.04, 37.59], [-3.06, 3.53, 35.36], [-2.58, 1.85, 34.2], [-1.38, 3.05, 33.05], [-3.05, 3.54, 30.85], [-1.39, 3.07, 28.61], [-2.59, 1.85, 27.47], [-3.05, 3.52, 26.24], [0.77, 0.88, 37.59], [-0.9, 1.37, 35.36], [3.17, 3.29, 34.2], [0.78, 0.9, 33.05], [-0.89, 1.38, 30.85], [0.78, 0.89, 28.66], [3.18, 3.29, 27.56], [-0.89, 1.35, 26.4], [-3.55, 5.2, 37.59], [1.97, 2.09, 35.36], [-4.74, 4.01, 34.2], [-3.54, 5.21, 33.05], [1.99, 2.1, 30.85], [-3.52, 5.19, 28.64], [-4.72, 4.0, 27.49], [1.98, 2.11, 26.46]], "relaxed_positions_A": [[-1.82, 3.6, 7.21], [-1.81, 5.4, 8.16], [-3.61, 5.4, 9.1], [-1.81, 3.6, 9.83], [-3.61, 3.6, 10.8], [-3.6, 5.4, 11.8], [-1.8, 3.6, 12.41], [-1.8, 5.39, 13.42], [-3.6, 5.39, 14.46], [-1.8, 3.6, 14.98], [-3.6, 3.6, 16.02], [-3.6, 5.39, 17.06], [-1.8, 3.6, 17.58], [-1.8, 5.39, 18.62], [-3.6, 5.36, 19.66], [-1.79, 3.58, 20.15], [-3.6, 3.58, 21.21], [-3.61, 5.4, 22.25], [-1.91, 3.52, 22.7], [-1.73, 5.3, 23.75], [-3.6, 5.33, 25.04], [-5.41, 3.6, 7.21], [1.78, 1.8, 8.16], [-0.02, 1.81, 9.1], [-5.41, 3.6, 9.83], [3.58, 3.6, 10.8], [-0.01, 1.8, 11.8], [-5.4, 3.6, 12.41], [-5.39, 5.39, 13.42], [0.0, 1.8, 14.46], [-5.39, 3.6, 14.98], [0.0, 0.0, 16.02], [0.0, 1.8, 17.06], [-5.39, 3.6, 17.58], [-5.39, 5.39, 18.62], [-0.0, 1.79, 19.7], [-5.41, 3.58, 20.17], [-0.01, 0.01, 21.22], [0.04, 1.78, 22.35], [-5.34, 3.57, 22.78], [-5.31, 5.42, 23.65], [0.78, 1.0, 25.21], [1.78, 3.6, 7.21], [-1.81, 1.8, 8.16], [-3.61, 1.81, 9.1], [1.78, 3.6, 9.83], [-0.02, 3.6, 10.8], [-0.01, 5.4, 11.8], [1.8, 3.6, 12.41], [-1.8, 1.8, 13.42], [0.0, 5.39, 14.46], [1.8, 3.6, 14.98], [0.0, 3.6, 16.02], [0.0, 5.39, 17.06], [1.8, 3.6, 17.58], [-1.8, 1.8, 18.62], [-3.59, 1.8, 19.67], [1.8, 3.58, 20.11], [0.01, 3.52, 21.2], [-0.06, 5.32, 22.27], [1.82, 3.59, 22.6], [-2.02, 1.73, 23.72], [1.64, 3.7, 25.19], [1.51, 3.82, 37.66], [-0.16, 4.31, 35.44], [0.33, 2.64, 34.27], [1.53, 3.84, 33.12], [-0.14, 4.33, 30.92], [1.49, 3.85, 28.69], [0.32, 2.65, 27.54], [-0.15, 4.38, 26.18], [-4.24, 2.39, 37.66], [-2.31, 6.47, 35.44], [-1.83, 4.8, 34.27], [-4.23, 2.4, 33.12], [-2.3, 6.48, 30.92], [-4.23, 2.38, 28.64], [-1.85, 4.78, 27.49], [-2.38, 6.46, 26.43], [-1.36, 3.11, 37.66], [-3.03, 3.6, 35.44], [-2.55, 1.92, 34.27], [-1.35, 3.12, 33.12], [-3.02, 3.61, 30.92], [-1.37, 3.13, 28.64], [-2.57, 1.91, 27.5], [-3.02, 3.58, 26.3], [0.79, 0.95, 37.66], [-0.88, 1.44, 35.44], [3.2, 3.36, 34.27], [0.81, 0.96, 33.12], [-0.86, 1.45, 30.92], [0.8, 0.94, 28.73], [3.2, 3.35, 27.62], [-0.86, 1.38, 26.46], [-3.52, 5.26, 37.66], [2.0, 2.16, 35.44], [-4.71, 4.08, 34.27], [-3.51, 5.28, 33.12], [2.02, 2.17, 30.92], [-3.51, 5.24, 28.7], [-4.71, 4.05, 27.53], [2.0, 2.16, 26.49]], "largest_force_eV_per_A": 0.036}, "notes_on_the_results": {"warnings": ["The joined cell has rearranged, moving an atom of O in ZrO₂ by 2.4 Å, and another search could end elsewhere.", "The crystals have begun to react or mix, and the values include that. These atoms have lost at least half of their shortest bonds to their own crystal, and are bonded to the other: 1 O of ZrO₂ (from Zr to Ti)."]}, "run_times": ["structure search with the learned potential PET-MAD and D3 (103 atoms): 167 s on 16 vCPUs (Intel Xeon).", "r²SCAN+rVV10 potentials and edges of a bulk crystal in our DFT code (6 atoms): 4 s on 16 vCPUs (AMD EPYC).", "HSE06 band edges of a bulk crystal in our DFT code (6 atoms): 6 s on 16 vCPUs (AMD EPYC).", "r²SCAN+rVV10 relaxation of a slab in our DFT code, 3 runs (40 to 103 atoms): 37 to 157 s each on 16 vCPUs (AMD EPYC).", "r²SCAN+rVV10 single point of a slab in our DFT code, 3 runs (40 to 103 atoms): 44 to 164 s each on 16 vCPUs (AMD EPYC)."]}